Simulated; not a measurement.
{"series": "Reactions at a model of an E′ centre, which is a threefold Si with an unpaired electron (silica, as Si(OSiH3)3): abstraction", "what_changes": "the molecule", "about": "These values are gathered from the members' own records, and the series may have further members that aren't given here. A pair of members is compared in the methods that have both. The methods disagree on it if two put it in opposite orders, each by more than any stated margin, and it's otherwise too close to tell if one is within that margin. Signs are counted likewise. A percentage is null where the mean size is within the margin. Agreement between methods doesn't show that they're right.", "quantities": [{"quantity": "the reaction's enthalpy at 298 K, in kJ/mol", "methods_and_checks": ["Single points in def2-TZVPD in PySCF, on ωB97X-D3(BJ) structures (or in a few cases ωB97X-V's) that the learned potential OrbMol-v2 proposed, with harmonic thermal terms. Each is one reaction of free molecules in the gas, which was listed by rule, and the pair may react faster in another way. Against measurements on small molecules, ωB97M-V missed three of our five marks. Its reaction enthalpies are off by 7 kJ/mol on average (8%) in 27 cases with no transition metal, which passed, and by 20 (24%) in 14 with one, which missed. Its 16 rates of abstraction are off threefold on average, which passed. Its 12 other rates are off twentyfold, and their changes between like cases by 106%, which missed. The worst are its only two of transition metals: Ti(NMe2)4 with NH3 is ten million times too slow, for no known reason, and Fe(CO)4 with H2, which changes spin, 20,000 times too fast. Its 20 activation energies are off by 7 kJ/mol (42%), which missed. In that order CCSD(T), which lacks that Ti case, is off by 6%, 16%, elevenfold, eightfold and 21%. Four more cases have no calculated rate. Nearly all the rates are of silanes and germanes, and none is of Mo, W, Ru, Rh or Ir, nor of an exchange between centres, a silylation, an addition to an oxo or a transfer of O. The second reactant is a small molecule that stands for one site of a surface, and its other groups only cap the bonds that would go on into the solid. It's free in the gas, so it lacks the solid's stiffness, crowding and neighbouring sites, and a cap that bends round and binds can set a value or a trend. Each molecule is taken as a monomer, though some dimerise, as many of Al's do. No site's model was checked against a measurement on a surface. So a small difference between two sites may be chance."], "members": [{"member": "HCl + Si(OSiH3)3 → H + SiCl(OSiH3)3", "ωB97M-V": -77.9, "PW6B95-D3(BJ)": -66.5, "PBE0-D3(BJ)": -67.6, "r²SCAN-D4": -60.5}, {"member": "HF + Si(OSiH3)3 → H + SiF(OSiH3)3", "ωB97M-V": -130.5, "PW6B95-D3(BJ)": -119.9, "PBE0-D3(BJ)": -114.0, "r²SCAN-D4": -114.9}, {"member": "HfCl4 + Si(OSiH3)3 → HfCl3 + SiCl(OSiH3)3", "note": "Its own record has doubts.", "ωB97M-V": -11.4, "PW6B95-D3(BJ)": 3.5, "PBE0-D3(BJ)": 3.9, "r²SCAN-D4": 11.0}, {"member": "HfCp2Cl2 + Si(OSiH3)3 → HfCp2Cl + SiCl(OSiH3)3 (Cp is cyclopentadienyl, C5H5)", "note": "Its own record has doubts.", "ωB97M-V": -54.4, "PW6B95-D3(BJ)": -39.4, "PBE0-D3(BJ)": -45.0, "r²SCAN-D4": -39.8}, {"member": "HfCpCl3 + Si(OSiH3)3 → HfCpCl2 + SiCl(OSiH3)3 (Cp is cyclopentadienyl, C5H5)", "note": "Its own record has doubts.", "ωB97M-V": -22.1, "PW6B95-D3(BJ)": -8.1, "PBE0-D3(BJ)": -9.3, "r²SCAN-D4": -3.5}, {"member": "HfI4 + Si(OSiH3)3 → HfI3 + SiI(OSiH3)3", "note": "Its own record has doubts.", "ωB97M-V": -9.2, "PW6B95-D3(BJ)": 11.8, "PBE0-D3(BJ)": 9.9, "r²SCAN-D4": 16.2}, {"member": "MoCl5 + Si(OSiH3)3 → MoCl4 + SiCl(OSiH3)3 (MoCl4 as a triplet)", "ωB97M-V": -350.3, "PW6B95-D3(BJ)": -315.2, "PBE0-D3(BJ)": -311.4, "r²SCAN-D4": -284.7}, {"member": "MoH2Cp2 + Si(OSiH3)3 → MoHCp2 + SiH(OSiH3)3 (Cp is cyclopentadienyl, C5H5)", "ωB97M-V": -139.3, "PW6B95-D3(BJ)": -127.2, "PBE0-D3(BJ)": -120.1, "r²SCAN-D4": -108.6}, {"member": "MoO2Br2 + Si(OSiH3)3 → MoO2Br + SiBr(OSiH3)3", "note": "The pair has a bound form at -211 kJ/mol in ωB97M-V, far under both the free reactants and the products. Unless only a cap holds that, the molecule may stay on the site instead, or react in another way. Its own record has other doubts.", "ωB97M-V": -98.9, "PW6B95-D3(BJ)": -73.6, "PBE0-D3(BJ)": -67.8, "r²SCAN-D4": -46.6}, {"member": "MoO2Br2 + Si(OSiH3)3 → MoOBr2 + Si(O)(OSiH3)3 (MoOBr2 as a triplet)", "note": "The pair has a bound form at -352 kJ/mol in ωB97M-V, far under both the free reactants and the products. Unless only a cap holds that, the molecule may stay on the site instead, or react in another way. Its own record has other doubts.", "ωB97M-V": 53.2, "PW6B95-D3(BJ)": 82.8, "PBE0-D3(BJ)": 88.2, "r²SCAN-D4": 129.3}, {"member": "MoOCl4 + Si(OSiH3)3 → MoCl4 + Si(O)(OSiH3)3 (MoCl4 as a triplet)", "note": "The pair has a bound form at -373 kJ/mol in ωB97M-V, far under both the free reactants and the products. Unless only a cap holds that, the molecule may stay on the site instead, or react in another way. Its own record has other doubts.", "ωB97M-V": -83.7, "PW6B95-D3(BJ)": -54.5, "PBE0-D3(BJ)": -47.9, "r²SCAN-D4": -3.8}, {"member": "MoOCl4 + Si(OSiH3)3 → MoOCl3 + SiCl(OSiH3)3", "ωB97M-V": -330.4, "PW6B95-D3(BJ)": -295.6, "PBE0-D3(BJ)": -289.0, "r²SCAN-D4": -255.2}, {"member": "MoOF4 + Si(OSiH3)3 → MoF4 + Si(O)(OSiH3)3 (MoF4 as a triplet)", "note": "The pair has a bound form at -313 kJ/mol in ωB97M-V, far under both the free reactants and the products. Unless only a cap holds that, the molecule may stay on the site instead, or react in another way. Its own record has other doubts.", "ωB97M-V": 38.2, "PW6B95-D3(BJ)": 58.9, "PBE0-D3(BJ)": 71.2, "r²SCAN-D4": 130.5}, {"member": "MoOF4 + Si(OSiH3)3 → MoOF3 + SiF(OSiH3)3", "ωB97M-V": -276.8, "PW6B95-D3(BJ)": -258.7, "PBE0-D3(BJ)": -243.1, "r²SCAN-D4": -199.0}, {"member": "RuO4 + Si(OSiH3)3 → RuO3 + Si(O)(OSiH3)3", "note": "The pair has a bound form at -428 kJ/mol in ωB97M-V, far under both the free reactants and the products. Unless only a cap holds that, the molecule may stay on the site instead, or react in another way. Its own record has other doubts.", "ωB97M-V": -184.4, "PW6B95-D3(BJ)": -136.7, "PBE0-D3(BJ)": -112.5, "r²SCAN-D4": -46.0}, {"member": "SiCl(CH3)3 + Si(OSiH3)3 → Si(CH3)3 + SiCl(OSiH3)3", "ωB97M-V": -5.6, "PW6B95-D3(BJ)": -5.2, "PBE0-D3(BJ)": -6.4, "r²SCAN-D4": -4.1}, {"member": "SiCl3(CH2CH2CH3) + Si(OSiH3)3 → SiCl2(CH2CH2CH3) + SiCl(OSiH3)3", "ωB97M-V": -31.3, "PW6B95-D3(BJ)": -32.3, "PBE0-D3(BJ)": -31.2, "r²SCAN-D4": -29.4}, {"member": "WCl5 + Si(OSiH3)3 → WCl4 + SiCl(OSiH3)3 (WCl4 as a triplet)", "note": "Its own record has doubts.", "ωB97M-V": -263.0, "PW6B95-D3(BJ)": -234.5, "PBE0-D3(BJ)": -232.9, "r²SCAN-D4": -215.8}, {"member": "WF6 + Si(OSiH3)3 → WF5 + SiF(OSiH3)3", "note": "Its own record has doubts.", "ωB97M-V": -203.0, "PW6B95-D3(BJ)": -185.6, "PBE0-D3(BJ)": -173.7, "r²SCAN-D4": -134.4}], "agreement": {"margin": 4.0, "all methods": {"on_each_member's_sign": {"agree": 15, "disagree": 2, "too_close_to_tell": 2}, "on_each_pair's_order": {"agree": 154, "disagree": 10, "too_close_to_tell": 7}}, "PW6B95-D3(BJ) against ωB97M-V": {"on_each_member's_sign": {"agree": 17, "disagree": 1, "too_close_to_tell": 1}, "on_each_pair's_order": {"agree": 166, "disagree": 2, "too_close_to_tell": 3}, "mean_difference": 20.3, "mean_absolute_difference_as_percent_of_the_mean_size": 16.4, "mean_absolute_difference_in_changes_between_members_as_percent_of_their_mean_size": 9.8}, "PBE0-D3(BJ) against ωB97M-V": {"on_each_member's_sign": {"agree": 17, "disagree": 1, "too_close_to_tell": 1}, "on_each_pair's_order": {"agree": 162, "disagree": 3, "too_close_to_tell": 6}, "mean_difference": 25.4, "mean_absolute_difference_as_percent_of_the_mean_size": 20.5, "mean_absolute_difference_in_changes_between_members_as_percent_of_their_mean_size": 13.3}, "r²SCAN-D4 against ωB97M-V": {"on_each_member's_sign": {"agree": 15, "disagree": 2, "too_close_to_tell": 2}, "on_each_pair's_order": {"agree": 154, "disagree": 10, "too_close_to_tell": 7}, "mean_difference": 48.5, "mean_absolute_difference_as_percent_of_the_mean_size": 39.0, "mean_absolute_difference_in_changes_between_members_as_percent_of_their_mean_size": 29.3}}}, {"quantity": "the enthalpy of the fastest path's highest saddle over the free reactants at 298 K, in kJ/mol", "methods_and_checks": ["Single points in def2-TZVPD in PySCF, on ωB97X-D3(BJ) structures (or in a few cases ωB97X-V's) that the learned potential OrbMol-v2 proposed, with harmonic thermal terms. Each is one reaction of free molecules in the gas, which was listed by rule, and the pair may react faster in another way. Against measurements on small molecules, ωB97M-V missed three of our five marks. Its reaction enthalpies are off by 7 kJ/mol on average (8%) in 27 cases with no transition metal, which passed, and by 20 (24%) in 14 with one, which missed. Its 16 rates of abstraction are off threefold on average, which passed. Its 12 other rates are off twentyfold, and their changes between like cases by 106%, which missed. The worst are its only two of transition metals: Ti(NMe2)4 with NH3 is ten million times too slow, for no known reason, and Fe(CO)4 with H2, which changes spin, 20,000 times too fast. Its 20 activation energies are off by 7 kJ/mol (42%), which missed. In that order CCSD(T), which lacks that Ti case, is off by 6%, 16%, elevenfold, eightfold and 21%. Four more cases have no calculated rate. Nearly all the rates are of silanes and germanes, and none is of Mo, W, Ru, Rh or Ir, nor of an exchange between centres, a silylation, an addition to an oxo or a transfer of O. The second reactant is a small molecule that stands for one site of a surface, and its other groups only cap the bonds that would go on into the solid. It's free in the gas, so it lacks the solid's stiffness, crowding and neighbouring sites, and a cap that bends round and binds can set a value or a trend. Each molecule is taken as a monomer, though some dimerise, as many of Al's do. No site's model was checked against a measurement on a surface. So a small difference between two sites may be chance."], "members": [{"member": "HCl + Si(OSiH3)3 → H + SiCl(OSiH3)3", "ωB97M-V": 34.1, "PW6B95-D3(BJ)": 28.2, "PBE0-D3(BJ)": 21.5, "r²SCAN-D4": 16.0}, {"member": "HF + Si(OSiH3)3 → H + SiF(OSiH3)3", "ωB97M-V": 44.3, "PW6B95-D3(BJ)": 45.7, "PBE0-D3(BJ)": 47.4, "r²SCAN-D4": 32.8}, {"member": "HfCl4 + Si(OSiH3)3 → HfCl3 + SiCl(OSiH3)3", "note": "The highest saddle is also held by another of the model's groups (Hf–O 2.35 Å, order 0.26). Unless that is a neighbouring group of the site itself, a surface may not offer it, so the saddle may lie too low. Its own record has other doubts.", "ωB97M-V": -26.5, "PW6B95-D3(BJ)": -35.2, "PBE0-D3(BJ)": -30.1, "r²SCAN-D4": -20.3}, {"member": "HfCp2Cl2 + Si(OSiH3)3 → HfCp2Cl + SiCl(OSiH3)3 (Cp is cyclopentadienyl, C5H5)", "note": "Its own record has doubts.", "ωB97M-V": 8.6, "PW6B95-D3(BJ)": -3.1, "PBE0-D3(BJ)": -2.5, "r²SCAN-D4": -0.7}, {"member": "HfCpCl3 + Si(OSiH3)3 → HfCpCl2 + SiCl(OSiH3)3 (Cp is cyclopentadienyl, C5H5)", "note": "Its own record has doubts.", "ωB97M-V": -1.3, "PW6B95-D3(BJ)": -5.9, "PBE0-D3(BJ)": -4.6, "r²SCAN-D4": 5.3}, {"member": "HfI4 + Si(OSiH3)3 → HfI3 + SiI(OSiH3)3", "note": "The highest saddle is also held by another of the model's groups (Hf–O 2.31 Å, order 0.29). Unless that is a neighbouring group of the site itself, a surface may not offer it, so the saddle may lie too low. Its own record has other doubts.", "ωB97M-V": -16.5, "PW6B95-D3(BJ)": -31.9, "PBE0-D3(BJ)": -24.0, "r²SCAN-D4": -5.0}, {"member": "MoCl5 + Si(OSiH3)3 → MoCl4 + SiCl(OSiH3)3 (MoCl4 as a triplet)", "note": "Its path has no saddle, so no barrier was found beyond the reaction's own enthalpy."}, {"member": "MoH2Cp2 + Si(OSiH3)3 → MoHCp2 + SiH(OSiH3)3 (Cp is cyclopentadienyl, C5H5)", "note": "Its path has no saddle, so no barrier was found beyond the reaction's own enthalpy."}, {"member": "MoO2Br2 + Si(OSiH3)3 → MoOBr2 + Si(O)(OSiH3)3 (MoOBr2 as a triplet)", "note": "Its path has no saddle, so no barrier was found beyond the reaction's own enthalpy. Its own record has doubts."}, {"member": "MoOCl4 + Si(OSiH3)3 → MoOCl3 + SiCl(OSiH3)3", "note": "Its path has no saddle, so no barrier was found beyond the reaction's own enthalpy."}, {"member": "MoOF4 + Si(OSiH3)3 → MoOF3 + SiF(OSiH3)3", "note": "Its path has no saddle, so no barrier was found beyond the reaction's own enthalpy."}, {"member": "SiCl(CH3)3 + Si(OSiH3)3 → Si(CH3)3 + SiCl(OSiH3)3", "ωB97M-V": 57.3, "PW6B95-D3(BJ)": 44.5, "PBE0-D3(BJ)": 45.8, "r²SCAN-D4": 51.4}, {"member": "SiCl3(CH2CH2CH3) + Si(OSiH3)3 → SiCl2(CH2CH2CH3) + SiCl(OSiH3)3", "ωB97M-V": 46.1, "PW6B95-D3(BJ)": 31.5, "PBE0-D3(BJ)": 34.7, "r²SCAN-D4": 39.6}, {"member": "WCl5 + Si(OSiH3)3 → WCl4 + SiCl(OSiH3)3 (WCl4 as a triplet)", "note": "Its path has no saddle, so no barrier was found beyond the reaction's own enthalpy. Its own record has doubts."}, {"member": "WF6 + Si(OSiH3)3 → WF5 + SiF(OSiH3)3", "note": "Its own record has doubts.", "ωB97M-V": -1.7, "PW6B95-D3(BJ)": -22.8, "PBE0-D3(BJ)": -15.3, "r²SCAN-D4": -20.1}], "agreement": {"margin": 4.0, "all methods": {"on_each_member's_sign": {"agree": 6, "disagree": 1, "too_close_to_tell": 2}, "on_each_pair's_order": {"agree": 28, "disagree": 3, "too_close_to_tell": 5}}, "PW6B95-D3(BJ) against ωB97M-V": {"on_each_member's_sign": {"agree": 6, "disagree": 0, "too_close_to_tell": 3}, "on_each_pair's_order": {"agree": 30, "disagree": 0, "too_close_to_tell": 6}, "mean_difference": -10.4, "mean_absolute_difference_as_percent_of_the_mean_size": 40.7, "mean_absolute_difference_in_changes_between_members_as_percent_of_their_mean_size": 22.1}, "PBE0-D3(BJ) against ωB97M-V": {"on_each_member's_sign": {"agree": 6, "disagree": 0, "too_close_to_tell": 3}, "on_each_pair's_order": {"agree": 32, "disagree": 0, "too_close_to_tell": 4}, "mean_difference": -7.94, "mean_absolute_difference_as_percent_of_the_mean_size": 32.9, "mean_absolute_difference_in_changes_between_members_as_percent_of_their_mean_size": 17.6}, "r²SCAN-D4 against ωB97M-V": {"on_each_member's_sign": {"agree": 6, "disagree": 0, "too_close_to_tell": 3}, "on_each_pair's_order": {"agree": 31, "disagree": 2, "too_close_to_tell": 3}, "mean_difference": -5.04, "mean_absolute_difference_as_percent_of_the_mean_size": 39.8, "mean_absolute_difference_in_changes_between_members_as_percent_of_their_mean_size": 35.7}}}]}